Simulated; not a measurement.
{"material": "Fm-3m Ba₂MgWO₆(100) on I4/mmm Ba₃In₂O₆(001)", "family": "junctions of semiconductors and insulators", "design": {"substrate": "Ba3In2O6", "film": "Ba2MgWO6", "fit": 1}, "method": "One abrupt interface between two stoichiometric slabs in vacuum, at 0 K, with the film strained to the substrate. Indices are on the axes of each space group's standard setting. Each crystal was relaxed beforehand in r²SCAN+rVV10 in VASP. The learned potential PET-MAD ranked its faces and endings, and with D3 chose the arrangement, and but for magnetic metals and some other magnets set the film's thinning and inner displacements and each slab's far face, which DFT holds as they are. r²SCAN+rVV10 in our DFT code (PAW, 480 eV, dipole correction) relaxed up to 6 Å on each side of the interface, and the same atoms of each slab alone, for up to three pairs of endings. The values are those of the pair with the highest work of separation less the cost of its two cuts, which is the potential's less what the bare slabs gain in DFT. Band edges are those of the unstrained bulk crystals in HSE06, plus any spin–orbit shift from r²SCAN in VASP, lined up by the atoms' potentials in each slab's middle, and followed to the interface along any field there.", "check_against_measurements": {"summary": "The valence offsets were compared with published measurements on 103 pairs, whatever face was measured, and the conduction offsets on 40, many of them derived from measured gaps. They were 0.91 and 0.93 eV off (root mean square). Half of the valence offsets were within 0.38 eV, but 19 missed by over 1 eV, and the worst by 3.9 eV. Sorted afterwards, those with a face that is said to be made neutral by a partly filled plane, or with a warning of a field, did no better than predicting no change, and those with a gap of over 6 eV were about 1.2 eV off. The work and the dipole are unchecked. About a fifth of the library was added after this comparison: most of its magnets, ordered alloys and semimetals, every crystal of over 24 atoms, and those with Pr, Nd or a noble gas.", "properties": {"valence offset": {"bar": "missed, with a mean error in a change of 0.92 eV, against a bar of 0.35 and 1.76 for predicting no change", "least_change_taken_as_resolved": "0.95 eV"}, "conduction offset": {"bar": "missed, with a mean error in a change of 0.70 eV, against a bar of 0.35 and 1.42 for predicting no change", "least_change_taken_as_resolved": "0.95 eV"}}}, "known_limit": "Our DFT code often warns that a k-mesh, which is shifted off Γ, lacks the crystal's symmetry. For 107 bulk crystals with that warning, the HSE06 gaps were within 0.1 eV of VASP's. Its effect on the slabs is untested.", "warnings": ["Nothing tests how far the two crystals would react in time, or whether this interface could be grown. Other faces, endings or oxygen contents can give very different values."], "substrate": {"formula": "Ba3In2O6", "space_group": "I4/mmm", "lattice_lengths_A": [4.193, 4.193, 21.545], "face": "(001)", "cells_in_the_ending": 1, "outer_planes_before_relaxing": "O, Ba at 0.3 Å, In at 2.1 Å, O₂ at 2.5 Å", "on_the_relaxed_bare_face": "each element's outermost atom lies at a depth of 0.0 Å for O, 0.3 Å for Ba and 2.0 Å for In", "hse06_gap_eV": 2.12, "r2scan_rvv10_gap_without_spin_orbit_coupling_eV": 1.33, "spin_orbit_coupling_included": true, "bare_ionisation_energy_eV": 5.02, "bare_electron_affinity_eV": 2.91}, "film": {"formula": "Ba2MgWO6", "space_group": "Fm-3m", "lattice_lengths_A": [8.076, 8.076, 8.076], "face": "(100)", "cells_in_the_ending": 1, "outer_planes_before_relaxing": "MgWO₄, Ba₂O₂ at 2.0 Å", "on_the_relaxed_bare_face": "each element's outermost atom lies at a depth of 0.0 Å for O, 0.0 Å for Mg, 0.2 Å for W and 1.9 Å for Ba", "note": "The lattice lengths are the unstrained crystal's, and the bare levels the strained film's.", "hse06_gap_eV": 4.29, "r2scan_rvv10_gap_without_spin_orbit_coupling_eV": 3.31, "spin_orbit_coupling_included": true, "bare_ionisation_energy_eV": 7.34, "bare_electron_affinity_eV": 3.05}, "fit": "1 cell of Ba₂MgWO₆(100) on 2 of Ba₃In₂O₆(001), with [01-1] along [1-10], in 35.2 Å² and 116 atoms; the film is strained by +3.8% and +3.8% in the plane and −2.4% along its normal", "values": {"valence_offset_eV": -0.95, "conduction_offset_eV": 1.22, "work_of_separation_J_per_m2": 2.67, "shortest_distance_across_A": 1.93, "interface_dipole_eV": 1.37, "alignment": "straddling (type I), with the lower conduction edge in Ba₃In₂O₆ and the higher valence edge in Ba₃In₂O₆"}, "standard_errors": {}, "definitions": {"valence_offset_eV": "The film's valence edge less the substrate's.", "conduction_offset_eV": "The film's conduction edge less the substrate's.", "work_of_separation_J_per_m2": "The energy to part the interface into two relaxed slabs, with the film still strained.", "shortest_distance_across_A": "The shortest distance between an atom of the substrate and one of the film.", "interface_dipole_eV": "How far joining raises the film's levels against the substrate's, from where a common vacuum level puts them."}, "search": ["the learned potential PET-MAD, with D3's dispersion, relaxed 30 placings of 3 pairs of endings, and has a work of separation of 2.65 J/m² for this one", "Ba₃In₂O₆ ends, before relaxing and in one cell of its face, in O, Ba at 0.3 Å, In at 2.1 Å, O₂ at 2.5 Å", "Ba₂MgWO₆ ends, before relaxing and in one cell of its face, in MgWO₄, Ba₂O₂ at 2.0 Å"], "other_endings": ["in the same DFT with Ba₂MgWO₆ ending in Ba₂O₂, MgWO₄ at 2.1 Å, which ranks 1.13 J/m² behind: valence offset −0.69 eV, conduction offset +1.48 eV, dipole −0.56 eV and work of separation 1.52 J/m², with a bare ionisation energy of 5.15 eV for Ba₂MgWO₆ and O–Ba nearest across (its joined cell's furthest atom, of Ba, moved 0.14 Å)"], "bonding": "shortest distance across 1.93 Å (Mg–O, the film's atom first); contacts within 1.17 times their covalent radii and 0.7 Å of both atoms' shortest: Mg–O 2.8 per nm² at 1.93 Å, W–O 2.8 per nm² at 1.97 Å, O–Ba 22.8 per nm² at 2.93–2.94 Å", "structure": {"cell_A": [[4.193, 4.193, 0.0], [-4.193, 4.193, 0.0], [0.0, 0.0, 64.0]], "symbols": "O Ba In O O Ba O O In Ba O O Ba In O O Ba O O In Ba O O Ba In O O Ba O O In Ba O O Ba In O O Ba O O In Ba O O Ba In O O Ba O O In Ba O O Ba In O O Ba O O In Ba O O Ba Ba O Mg W O O O O O Ba Ba O Mg W O O O O O Ba Ba O Mg W O O O O O Ba Ba O Mg W O O O O O Ba Ba O Mg W O O O O", "substrate_atoms": 66, "positions_from_the_learned_potential_A": [[2.09, 2.1, 7.12], [0.0, 8.38, 7.44], [2.1, 2.1, 9.17], [-2.1, 4.19, 9.57], [-0.0, 2.1, 9.57], [-0.0, 8.38, 11.38], [-2.1, 4.19, 13.2], [0.0, 2.1, 13.2], [2.1, 2.1, 13.59], [0.0, 0.0, 15.33], [2.1, 2.1, 15.67], [0.0, 0.0, 17.88], [2.1, 2.1, 18.22], [4.19, 4.19, 19.96], [0.0, 2.1, 20.36], [-2.1, 4.19, 20.36], [2.1, 2.1, 22.16], [0.0, 2.1, 23.97], [-2.1, 4.19, 23.97], [0.0, 0.0, 24.36], [2.1, 2.1, 26.11], [4.19, 4.19, 26.45], [2.1, 2.1, 28.65], [0.0, 0.0, 28.99], [2.1, 2.1, 30.74], [-2.1, 4.19, 31.13], [0.0, 2.1, 31.13], [-0.0, 0.0, 32.93], [-2.1, 4.19, 34.75], [-0.01, 2.1, 34.74], [2.09, 2.1, 35.09], [4.18, 4.19, 37.01], [-2.09, 6.3, 37.13], [-2.1, 2.1, 7.12], [0.0, 4.19, 7.44], [-2.1, 2.1, 9.17], [2.1, 4.19, 9.57], [-0.0, 6.29, 9.57], [-0.0, 4.19, 11.38], [2.1, 4.19, 13.2], [0.0, 6.29, 13.2], [-2.1, 2.1, 13.59], [0.0, 4.19, 15.33], [2.1, 6.29, 15.67], [0.0, 4.19, 17.88], [2.1, 6.29, 18.22], [-0.0, 4.19, 19.96], [0.0, 6.29, 20.36], [2.1, 4.19, 20.36], [2.1, 6.29, 22.16], [0.0, 6.29, 23.97], [2.1, 4.19, 23.97], [0.0, 4.19, 24.36], [2.1, 6.29, 26.11], [-0.0, 4.19, 26.45], [-2.1, 2.1, 28.65], [0.0, 4.19, 28.99], [2.1, 6.29, 30.74], [2.1, 4.19, 31.13], [0.0, 6.29, 31.13], [-0.0, 4.19, 32.93], [2.1, 4.2, 34.74], [0.0, 6.29, 34.74], [2.09, 6.29, 35.03], [-0.01, 4.2, 37.01], [2.09, 6.28, 37.15], [2.1, 2.11, 56.88], [4.19, 4.19, 56.69], [0.0, 4.2, 56.69], [2.09, 6.29, 56.73], [2.09, 2.1, 54.9], [-2.1, 2.1, 54.83], [2.1, 4.34, 54.82], [-2.11, 4.05, 54.83], [-0.15, 2.1, 54.82], [0.15, 6.28, 54.82], [-2.1, 2.1, 52.9], [-0.0, 4.2, 52.84], [4.19, 4.2, 52.84], [2.09, 2.1, 52.8], [2.09, 6.29, 50.89], [2.09, 2.1, 50.89], [-2.06, 4.34, 50.89], [2.06, 4.05, 50.89], [-0.15, 6.33, 50.89], [0.14, 2.06, 50.89], [2.09, 2.1, 48.97], [4.19, 4.19, 48.92], [-0.0, 4.19, 48.92], [-2.1, 2.1, 48.86], [2.09, 2.1, 46.95], [2.09, 6.29, 46.95], [2.13, 4.34, 46.95], [-2.13, 4.05, 46.95], [-0.15, 2.13, 46.95], [0.14, 6.26, 46.95], [-2.1, 2.1, 45.03], [-0.0, 4.19, 44.98], [4.19, 4.19, 44.98], [2.1, 2.1, 44.92], [-2.1, 2.1, 43.01], [2.09, 2.1, 43.0], [-2.1, 4.34, 43.01], [2.09, 4.05, 43.01], [-0.15, 6.29, 43.01], [0.15, 2.1, 43.01], [-2.1, 6.29, 41.09], [0.0, 0.0, 41.02], [-0.0, 4.2, 41.02], [-2.1, 2.1, 41.01], [2.09, 2.1, 39.05], [2.09, 6.29, 39.11], [2.09, 4.36, 39.09], [-2.1, 4.03, 39.08], [-0.16, 2.1, 39.08], [0.16, 6.29, 39.09]], "relaxed_positions_A": [[2.09, 2.1, 7.12], [0.0, 8.38, 7.44], [2.1, 2.1, 9.17], [-2.1, 4.19, 9.57], [-0.0, 2.1, 9.57], [-0.0, 8.38, 11.38], [-2.1, 4.19, 13.2], [0.0, 2.1, 13.2], [2.1, 2.1, 13.59], [0.0, 0.0, 15.33], [2.1, 2.1, 15.67], [0.0, 0.0, 17.88], [2.1, 2.1, 18.22], [4.19, 4.19, 19.96], [0.0, 2.1, 20.36], [-2.1, 4.19, 20.36], [2.1, 2.1, 22.16], [0.0, 2.1, 23.97], [-2.1, 4.19, 23.97], [0.0, 0.0, 24.36], [2.1, 2.1, 26.11], [4.19, 4.19, 26.45], [2.1, 2.1, 28.65], [0.0, 0.0, 28.99], [2.1, 2.1, 30.74], [-2.1, 4.19, 31.13], [0.0, 2.1, 31.13], [-0.0, 0.0, 32.94], [-2.1, 4.19, 34.74], [-0.01, 2.1, 34.74], [2.09, 2.1, 35.09], [4.19, 4.19, 37.02], [-2.09, 6.3, 37.12], [-2.1, 2.1, 7.12], [0.0, 4.19, 7.44], [-2.1, 2.1, 9.17], [2.1, 4.19, 9.57], [-0.0, 6.29, 9.57], [-0.0, 4.19, 11.38], [2.1, 4.19, 13.2], [0.0, 6.29, 13.2], [-2.1, 2.1, 13.59], [0.0, 4.19, 15.33], [2.1, 6.29, 15.67], [0.0, 4.19, 17.88], [2.1, 6.29, 18.22], [0.0, 4.19, 19.96], [0.0, 6.29, 20.36], [2.1, 4.19, 20.36], [2.1, 6.29, 22.16], [0.0, 6.29, 23.97], [2.1, 4.19, 23.97], [0.0, 4.19, 24.36], [2.1, 6.29, 26.11], [0.0, 4.19, 26.45], [-2.1, 2.1, 28.65], [0.0, 4.19, 28.99], [2.1, 6.29, 30.74], [2.1, 4.19, 31.13], [0.0, 6.29, 31.13], [-0.0, 4.19, 32.94], [2.1, 4.2, 34.73], [0.01, 6.29, 34.73], [2.09, 6.29, 35.03], [-0.01, 4.2, 37.02], [2.09, 6.28, 37.14], [2.1, 2.11, 56.88], [4.19, 4.19, 56.68], [0.0, 4.2, 56.68], [2.09, 6.29, 56.73], [2.09, 2.1, 54.89], [-2.1, 2.1, 54.82], [2.1, 4.34, 54.81], [-2.11, 4.04, 54.82], [-0.15, 2.1, 54.82], [0.15, 6.28, 54.81], [-2.09, 2.1, 52.89], [-0.0, 4.2, 52.84], [4.19, 4.19, 52.83], [2.09, 2.1, 52.79], [2.09, 6.29, 50.88], [2.1, 2.1, 50.88], [-2.06, 4.34, 50.88], [2.06, 4.05, 50.88], [-0.14, 6.32, 50.88], [0.14, 2.06, 50.88], [2.09, 2.1, 48.96], [4.19, 4.19, 48.91], [-0.0, 4.19, 48.91], [-2.1, 2.1, 48.86], [2.09, 2.1, 46.94], [2.1, 6.29, 46.94], [2.13, 4.34, 46.94], [-2.13, 4.05, 46.94], [-0.14, 2.13, 46.94], [0.14, 6.26, 46.94], [-2.1, 2.1, 45.02], [-0.0, 4.19, 44.97], [4.19, 4.19, 44.97], [2.1, 2.1, 44.92], [-2.1, 2.1, 43.01], [2.09, 2.1, 43.0], [-2.1, 4.34, 43.0], [2.09, 4.05, 43.0], [-0.15, 6.29, 43.0], [0.14, 2.1, 43.0], [-2.1, 6.29, 41.08], [-0.0, 0.0, 41.03], [-0.0, 4.2, 41.03], [-2.1, 2.1, 41.0], [2.09, 2.1, 39.05], [2.09, 6.29, 39.11], [2.09, 4.35, 39.08], [-2.1, 4.03, 39.07], [-0.16, 2.1, 39.07], [0.16, 6.29, 39.08]], "largest_force_eV_per_A": 0.025}, "notes_on_the_results": {"warnings": ["In the slab of Ba₂MgWO₆, the elements' potentials have shifted from the bulk's by amounts that differ by 0.30 eV, and their mean places its edges."]}, "run_times": ["structure search with the learned potential PET-MAD and D3 (116 atoms): 305 s on 16 vCPUs (AMD EPYC).", "r²SCAN+rVV10 potentials and edges of a bulk crystal in our DFT code, 2 runs (10 to 11 atoms): 12 to 14 s each on 16 vCPUs (AMD EPYC).", "HSE06 band edges of a bulk crystal in our DFT code, 2 runs (10 to 11 atoms): 8 to 14 s each on 16 vCPUs (AMD EPYC).", "r²SCAN+rVV10 relaxation of a slab in our DFT code, 5 runs (50 to 116 atoms): 51 to 625 s each on 16 vCPUs (AMD EPYC, Intel Xeon).", "r²SCAN+rVV10 single point of a slab in our DFT code, 5 runs (50 to 116 atoms): 16 to 288 s each on 16 vCPUs (AMD EPYC, Intel Xeon)."]}